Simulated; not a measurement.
{"reaction": "MoO2Br2 + Si(CH3)(OSiH3)3 → MoO2(CH3)Br + SiBr(OSiH3)3", "site": "Si(CH3)(OSiH3)3 stands for a methyl. The surface is a low-k SiOCH.", "what": "Exchange. It breaks Mo–Br and Si–C, and makes Mo–C and Si–Br.", "about": "In area-selective deposition, unwanted growth often starts at a few sites or flaws of the surface that should stay bare. This is one first reaction at such a site, of a precursor, a fragment of one, an inhibitor, a co-reactant or a by-product. The second reactant is a small molecule that stands for one site of a surface, and its other groups only cap the bonds that would go on into the solid. It's free in the gas, so it lacks the solid's stiffness, crowding and neighbouring sites, and a cap that bends round and binds can set a value or a trend. Each molecule is taken as a monomer, though some dimerise, as many of Al's do. The entropies and rates are those of two free molecules, so they don't give a chance of sticking to a surface. The reaction was listed by rule, so the same pair may react faster in another way, and its molecules may never have been made. A complex may be held by a cap, and needn't be the lowest. Formulas show which atoms were joined at the start, and no multiple bonds.", "method": {"program": "PySCF 2.15.1, in Gaussian basis sets with density fitting. Elements beyond Kr have scalar-relativistic core potentials, and lighter ones no relativity.", "search": "The learned potential OrbMol-v2 searched each molecule's shapes, conformers and spins. It sought the path from random guesses with the bonds half made, and by drawing the free molecules together, and followed each saddle down on both sides. Isomers of one complex are taken to interconvert freely.", "structures": "The lowest few forms of each molecule and the lowest path's saddles were relaxed in ωB97X-D3(BJ), in def2-TZVP with def2-SVP on C and H. So were that path's intermediates, and the reactants' complex and the deepest one where the potential binds them by over 34 kJ/mol, in one whole spin. That functional also gave the harmonic vibrations (by finite differences), the dipoles, the Mayer bond orders and the Hirshfeld charges, whose free atoms are spherical, spin-restricted Hartree–Fock ones. A structure that is marked as repeated is ωB97X-V's instead, as are its vibrations.", "energies": "Single points on those structures in def2-TZVPD, with no counterpoise correction. ωB97M-V is the main method, and each molecule has the spin that is lowest in it. Open shells are unrestricted, and so is a singlet saddle, pair's complex or molecule with a partly filled d shell, where ωB97X-D3(BJ) finds that lower. Those states were tested for stability only in that functional, from which the others start. The d⁰ molecules of Cr, Ru and Os were tested too, unless a doubt says otherwise, but are taken as open shells only where all four functionals prefer that by 8 kJ/mol or more, since exact exchange favours it. Other singlet molecules are restricted and untested. r²SCAN has no exact exchange, and usually puts barriers too low. Spin–orbit coupling is left out, but for the levels of free O, OH and halogen atoms, which are from separate first-order PBE0 runs in our DFT code.", "CCSD(T)": "On restricted Hartree–Fock orbitals with a frozen core, in def2-TZVPP, plus MP2's change on going to def2-QZVPP. It isn't extrapolated to a complete basis. Transition metals' outer s and p shells, and the d shells of Ga to Br and In to I, are correlated in these valence bases with no counterpoise correction, which overbinds their saddles and complexes (by up to 26 kJ/mol, or 39%, in a few tests in MP2).", "thermal_terms": "Ideal gases at 1 bar, of rigid rotors with unscaled harmonic vibrations, each in one conformer. The entropy of modes under about 100 cm⁻¹ is damped by Grimme's formula. All the methods share these terms.", "rates": "Transition-state theory from the free reactants over each saddle, with Eckart's tunnelling. That is in series with their meeting, as hard spheres 5 Å across, and with the products' parting, by detailed balance with such a meeting (or for a single product, with its falling apart at kT/h). They're forward rates, in the limit of high pressure, with any complex in a steady state. An error of 10 kJ/mol changes one eightfold at 300 °C. The shared entropies' error can be tenfold too, and isn't in the spread."}, "known_errors": ["Against measurements on small molecules, ωB97M-V missed three of our five marks. Its reaction enthalpies are off by 7 kJ/mol on average (8%) in 27 cases with no transition metal, which passed, and by 20 (24%) in 14 with one, which missed. Its 16 rates of abstraction are off threefold on average, which passed. Its 12 other rates are off twentyfold, and their changes between like cases by 106%, which missed. The worst are its only two of transition metals: Ti(NMe2)4 with NH3 is ten million times too slow, for no known reason, and Fe(CO)4 with H2, which changes spin, 20,000 times too fast. Its 20 activation energies are off by 7 kJ/mol (42%), which missed. In that order CCSD(T), which lacks that Ti case, is off by 6%, 16%, elevenfold, eightfold and 21%. Four more cases have no calculated rate. Nearly all the rates are of silanes and germanes, and none is of Mo, W, Ru, Rh or Ir, nor of an exchange between centres, a silylation, an addition to an oxo or a transfer of O.", "In 47 random cases with a rate, most of them small, a separate search from other random starts gave one over ten times higher in 1 (2%), by 300,000 times, and over ten times lower in 2.", "DFT refines only the potential's lowest saddle for a stage, unless that fails. ", "No site's model was checked against a measurement on a surface. So a small difference between two sites may be chance."], "molecules": {"MoO2Br2": {"spin": "singlet", "reacting_bonds": ["Mo–Br 2.38 Å, order 1.03"], "charges_e": ["Mo +0.83"], "dipole_D": 1.25, "symmetry_number": 2}, "Si(CH3)(OSiH3)3": {"spin": "singlet", "reacting_bonds": ["Si–C 1.84 Å, order 1.22"], "charges_e": ["Si +0.57"], "dipole_D": 0.15, "symmetry_number": 3}, "MoO2(CH3)Br": {"spin": "singlet", "reacting_bonds": ["Mo–C 2.09 Å, order 1.07"], "charges_e": ["Mo +0.86"], "dipole_D": 2.48, "symmetry_number": 1}, "SiBr(OSiH3)3": {"spin": "singlet", "reacting_bonds": ["Si–Br 2.22 Å, order 1.08"], "charges_e": ["Si +0.55"], "dipole_D": 0.09, "symmetry_number": 3}}, "reaction_enthalpy_at_298_K_kJ_mol": {"ωB97M-V": 37.8, "PW6B95-D3(BJ)": 46.5, "PBE0-D3(BJ)": 43.4, "r²SCAN-D4": 47.3, "CCSD(T)": 42.9, "range": "9.5 kJ/mol, 22% of their mean size", "signs": "agree"}, "of_which_zero_point_kJ_mol": -4.0, "reaction_entropy_at_298_K_J_mol_K": 21.5, "ωB97M-V_reaction_free_energy_at_1_bar_kJ_mol": {"100 °C": 30.2, "200 °C": 28.6, "300 °C": 27.0, "400 °C": 25.5}, "paths": [{"whole_spin": "singlet", "tries": 200, "path": "The lowest found. A lower one may exist.", "stages": [{"repeated": "So it was repeated in ωB97X-V, which gave any structure and vibrations here. ", "saddle_between": "the reactants' complex and the products' complex, by descents on the potential, whose saddle is like this one", "imaginary_mode_cm-1": "150i", "enthalpy_over_the_free_reactants_at_298_K_kJ_mol": {"ωB97M-V": 164.6, "PW6B95-D3(BJ)": 157.5, "PBE0-D3(BJ)": 164.0, "r²SCAN-D4": 173.6, "range": "16.1 kJ/mol, 10% of their mean size", "signs": "agree"}, "of_which_zero_point_kJ_mol": 2.1, "entropy_at_298_K_J_mol_K": -222.6, "parting": ["Mo–Br 2.86 Å, order 0.45", "Si–C 2.10 Å, order 0.67"], "forming": ["Mo–C 2.35 Å, order 0.57", "Si–Br 2.46 Å, order 0.70"], "other_bonds_between_the_two": ["Mo–Si 2.95 Å, order 0.15", "Mo–O 2.34 Å, order 0.18"], "charge_on_the_first_reactants_atoms_e": 0.02, "structure_Å": "Mo 0.00 0.00 0.00; Br -2.12 0.63 -1.04; Br -0.33 -2.65 -1.02; O 0.75 1.45 0.29; O -0.51 -0.50 1.50; C 2.07 -1.12 -0.07; H 2.90 -0.41 -0.08; H 2.46 -2.15 -0.12; H 1.65 -1.17 0.96; Si 1.53 -1.43 -2.08; O 0.78 0.06 -2.21; Si 0.33 0.95 -3.57; H 1.50 0.94 -4.48; H 0.03 2.32 -3.10; H -0.84 0.32 -4.22; O 1.13 -2.15 -3.52; Si 0.07 -3.09 -4.37; H -1.30 -2.53 -4.32; H 0.55 -3.11 -5.77; H 0.07 -4.47 -3.82; O 3.15 -1.42 -2.34; Si 4.04 -1.85 -3.67; H 3.65 -1.05 -4.86; H 3.88 -3.30 -3.96; H 5.46 -1.57 -3.33"}], "lowest_complexes_found": [{"what": "the reactants' complex", "enthalpy_over_the_free_reactants_at_298_K_kJ_mol": {"ωB97M-V": -35.5, "PW6B95-D3(BJ)": -37.3, "PBE0-D3(BJ)": -31.7, "r²SCAN-D4": -25.5, "range": "11.8 kJ/mol, 36% of their mean size", "signs": "agree"}, "entropy_at_298_K_J_mol_K": -189.5, "parting": ["Mo–Br 2.43 Å, order 1.01", "Si–C 1.84 Å, order 1.26"], "forming": ["Mo–C 4.04 Å, order 0.00", "Si–Br 4.23 Å, order 0.00"], "other_bonds_between_the_two": ["Mo–O 2.40 Å, order 0.18"], "charge_on_the_first_reactants_atoms_e": 0.01}]}], "rates": {"°C": [100, 200, 300, 400], "log10_rate_constant_cm3_per_molecule_and_s": {"ωB97M-V": [-41.1, -36.0, -32.6, -30.2], "PW6B95-D3(BJ)": [-40.1, -35.2, -31.9, -29.6], "PBE0-D3(BJ)": [-41.0, -35.9, -32.5, -30.1], "r²SCAN-D4": [-42.3, -36.9, -33.4, -30.9], "range": [2.2, 1.7, 1.5, 1.3]}, "ωB97M-V_log10_chance_per_collision": [-31.4, -26.3, -23.0, -20.6], "ωB97M-V_limited_at_300_°C_by": "a saddle", "ωB97M-V_tunnelling_factor_at_the_highest_saddle": [1.0, 1.0, 1.0, 1.0]}, "doubts": ["Some of these results are doubtful; see the notes after them."], "notes_on_the_results": {"doubts": ["The highest saddle is also held by another of the model's groups (Mo–O 2.34 Å, order 0.18). Unless that is a neighbouring group of the site itself, a surface may not offer it, so the saddle may lie too low."]}, "run_times": ["search over shapes, conformers and spins, with the learned potential OrbMol-v2, 4 runs (5 to 20 atoms): 17 to 109 s each on 4 vCPUs (AMD EPYC, Intel Xeon).", "ωB97X-D3(BJ) relaxations and vibrations, and single points in four functionals, in PySCF, 2 runs (5 to 8 atoms): 280 to 326 s each on 8 vCPUs (AMD EPYC).", "ωB97X-D3(BJ) relaxations and vibrations, and single points in four functionals, in PySCF, 2 runs (17 to 20 atoms): 697 to 1,427 s each on 16 vCPUs (AMD EPYC).", "search for a reaction's path, with the learned potential OrbMol-v2, 2 runs (25 atoms): 1,058 to 1,996 s each on 16 vCPUs (AMD EPYC).", "ωB97X-D3(BJ) saddle search and vibrations, and single points in four functionals, in PySCF (25 atoms): 8,331 s on 32 vCPUs (AMD EPYC).", "ωB97X-V saddle search and vibrations, and single points in four functionals, in PySCF (25 atoms): 6,507 s on 32 vCPUs (AMD EPYC).", "ωB97X-D3(BJ) relaxation of a complex, its vibrations, and single points in four functionals, in PySCF (25 atoms): 4,860 s on 32 vCPUs (AMD EPYC).", "CCSD(T) in a triple-zeta basis, and MP2 in that and a quadruple-zeta one, in PySCF (5 atoms): 796 s on 8 vCPUs (AMD EPYC).", "CCSD(T) in a triple-zeta basis, and MP2 in that and a quadruple-zeta one, in PySCF, 2 runs (17 to 20 atoms): 5,037 to 6,911 s each on 32 vCPUs (AMD EPYC).", "CCSD(T) in a triple-zeta basis, and MP2 in that and a quadruple-zeta one, in PySCF (8 atoms): 726 s on 16 vCPUs (AMD EPYC)."]}